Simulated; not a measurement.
{"reaction": "RuCl4 + SiH2I2 → RuCl3I + SiH2ClI", "what": "Exchange of ligands in the gas: Cl on Ru changes places with I on the Si of SiH2I2.", "about": "One reaction of two uncharged molecules in the gas. The first is a precursor for atomic layer or chemical vapour deposition, a fragment of one or the product of its earlier exchanges, and the other a co-reactant, etchant, by-product or radical that it may meet. Such reactions run where doses overlap, and are only analogues of those on a surface. The reaction was listed by rule, so the same pair may react faster in another way, and its molecules may never have been made. Each is taken as a monomer, though some, such as BH3 and many of Al's, dimerise. Formulas show which atoms are joined, and no multiple bonds.", "method": {"program": "PySCF 2.15.1, in Gaussian basis sets with density fitting. Elements beyond Kr have scalar-relativistic core potentials, and lighter ones no relativity.", "search": "The learned potential OrbMol-v2 searched each molecule's shapes, conformers and spins. It sought the path from random guesses with the bonds half made, and by drawing the free molecules together, and followed each saddle down on both sides. Isomers of one complex are taken to interconvert freely.", "structures": "The lowest few forms of each molecule and the lowest path's saddles were relaxed in ωB97X-D3(BJ), in def2-TZVP with def2-SVP on C and H. So were that path's intermediates, and the reactants' complex and the deepest one where the potential binds them by over 34 kJ/mol, in one whole spin. That functional also gave the harmonic vibrations (by finite differences), the dipoles, the Mayer bond orders and the Hirshfeld charges, whose free atoms are spherical, spin-restricted Hartree–Fock ones.", "energies": "Single points on those structures in def2-TZVPD, with no counterpoise correction. ωB97M-V is the main method, and each molecule has the spin that is lowest in it. Open shells are unrestricted, and so is a singlet saddle, pair's complex or molecule with a partly filled d shell, where ωB97X-D3(BJ) finds that lower. Those states were tested for stability only in that functional, from which the others start. The d⁰ molecules of Cr, Ru and Os were tested too, unless a doubt says otherwise, but are taken as open shells only where all four functionals prefer that by 8 kJ/mol or more, since exact exchange favours it. Other singlet molecules are restricted and untested. r²SCAN has no exact exchange, and usually puts barriers too low. Spin–orbit coupling is left out, but for the levels of free O, OH and halogen atoms, which are from separate first-order PBE0 runs in our DFT code.", "CCSD(T)": "On restricted Hartree–Fock orbitals with a frozen core, in def2-TZVPP, plus MP2's change on going to def2-QZVPP. It isn't extrapolated to a complete basis. Transition metals' outer s and p shells, and the d shells of Ga to Br and In to I, are correlated in these valence bases with no counterpoise correction, which overbinds their saddles and complexes (by up to 26 kJ/mol, or 39%, in a few tests in MP2).", "thermal_terms": "Ideal gases at 1 bar, of rigid rotors with unscaled harmonic vibrations, each in one conformer. The entropy of modes under about 100 cm⁻¹ is damped by Grimme's formula. All the methods share these terms.", "rates": "Transition-state theory from the free reactants over each saddle, with Eckart's tunnelling. That is in series with their meeting, as hard spheres 5 Å across, and with the products' parting, by detailed balance with such a meeting (or for a single product, with its falling apart at kT/h). They're forward rates, in the limit of high pressure, with any complex in a steady state. An error of 10 kJ/mol changes one eightfold at 300 °C. The shared entropies' error can be tenfold too, and isn't in the spread."}, "known_errors": ["Against measurements on small molecules, ωB97M-V missed three of our five marks. Its reaction enthalpies are off by 7 kJ/mol on average (8%) in 27 cases with no transition metal, which passed, and by 20 (24%) in 14 with one, which missed. Its 16 rates of abstraction are off threefold on average, which passed. Its 12 other rates are off twentyfold, and their changes between like cases by 106%, which missed. The worst are its only two of transition metals: Ti(NMe2)4 with NH3 is ten million times too slow, for no known reason, and Fe(CO)4 with H2, which changes spin, 20,000 times too fast. Its 20 activation energies are off by 7 kJ/mol (42%), which missed. In that order CCSD(T), which lacks that Ti case, is off by 6%, 16%, elevenfold, eightfold and 21%. Four more cases have no calculated rate. Nearly all the rates are of silanes and germanes, and none is of Mo, W, Ru, Rh or Ir, nor of an exchange between centres, a silylation, an addition to an oxo or a transfer of O.", "In 47 random cases with a rate, most of them small, a separate search from other random starts gave one over ten times higher in 1 (2%), by 300,000 times, and over ten times lower in 2.", "DFT refines only the potential's lowest saddle for a stage, unless that fails. "], "molecules": {"RuCl4": {"spin": "singlet", "other_spins_over_it_kJ_mol": {"quintet": {"ωB97M-V": 25.2, "PW6B95-D3(BJ)": 20.9, "PBE0-D3(BJ)": 6.1, "r²SCAN-D4": -11.8}, "triplet": {"ωB97M-V": 33.0, "PW6B95-D3(BJ)": 28.4, "PBE0-D3(BJ)": 22.0, "r²SCAN-D4": 18.0}}, "reacting_bonds": ["Ru–Cl 2.16 Å, order 1.10"], "charges_e": ["Ru +0.51"], "dipole_D": 0.01, "symmetry_number": 12}, "SiH2I2": {"spin": "singlet", "reacting_bonds": ["Si–I 2.41 Å, order 1.18"], "charges_e": ["Si +0.24"], "dipole_D": 0.84, "symmetry_number": 2}, "RuCl3I": {"spin": "singlet", "other_spins_over_it_kJ_mol": {"triplet": {"ωB97M-V": 22.6, "PW6B95-D3(BJ)": 20.1, "PBE0-D3(BJ)": 14.7, "r²SCAN-D4": 13.2}, "quintet": {"ωB97M-V": 29.8, "PW6B95-D3(BJ)": 24.9, "PBE0-D3(BJ)": 11.2, "r²SCAN-D4": -5.4}}, "reacting_bonds": ["Ru–I 2.47 Å, order 1.24"], "charges_e": ["Ru +0.44"], "dipole_D": 0.63, "symmetry_number": 3}, "SiH2ClI": {"spin": "singlet", "reacting_bonds": ["Si–Cl 2.04 Å, order 1.18"], "charges_e": ["Si +0.30"], "dipole_D": 1.06, "symmetry_number": 1}}, "reaction_enthalpy_at_298_K_kJ_mol": {"ωB97M-V": -49.7, "PW6B95-D3(BJ)": -54.1, "PBE0-D3(BJ)": -50.9, "r²SCAN-D4": -51.9, "CCSD(T)": -60.3, "range": "10.6 kJ/mol, 20% of their mean size", "signs": "agree"}, "of_which_zero_point_kJ_mol": 0.9, "reaction_entropy_at_298_K_J_mol_K": 13.5, "ωB97M-V_reaction_free_energy_at_1_bar_kJ_mol": {"100 °C": -54.8, "200 °C": -56.0, "300 °C": -57.3, "400 °C": -58.6}, "paths": [{"whole_spin": "singlet", "tries": 216, "path": "The lowest found. A lower one may exist.", "stages": [{"saddle_between": "the reactants' complex and the products' complex, by descents in DFT", "imaginary_mode_cm-1": "92i", "enthalpy_over_the_free_reactants_at_298_K_kJ_mol": {"ωB97M-V": 67.6, "PW6B95-D3(BJ)": 52.3, "PBE0-D3(BJ)": 48.7, "r²SCAN-D4": 52.8, "CCSD(T)": 50.7, "range": "18.9 kJ/mol, 35% of their mean size", "signs": "agree"}, "of_which_zero_point_kJ_mol": 3.3, "entropy_at_298_K_J_mol_K": -176.8, "parting": ["Ru–Cl 2.23 Å, order 0.79", "Si–I 2.71 Å, order 0.69"], "forming": ["Ru–I 2.67 Å, order 0.71", "Si–Cl 2.30 Å, order 0.65"], "charge_on_the_first_reactants_atoms_e": 0.01, "structure_Å": "Ru 0.00 0.00 0.00; Cl 0.40 2.01 -0.88; Cl -2.00 -0.42 0.70; Cl -0.27 -0.95 -2.03; Cl 1.60 -1.31 0.65; I 0.40 1.36 2.26; Si 0.23 3.61 0.77; H 1.15 4.19 1.76; H -1.22 3.70 0.98; I 0.68 5.25 -1.04"}]}], "rates": {"°C": [100, 200, 300, 400], "log10_rate_constant_cm3_per_molecule_and_s": {"ωB97M-V": [-25.1, -23.0, -21.5, -20.5], "PW6B95-D3(BJ)": [-23.0, -21.3, -20.1, -19.3], "PBE0-D3(BJ)": [-22.5, -20.9, -19.8, -19.0], "r²SCAN-D4": [-23.1, -21.3, -20.2, -19.3], "CCSD(T)": [-22.8, -21.1, -20.0, -19.2], "range": [2.6, 2.1, 1.7, 1.5]}, "ωB97M-V_log10_chance_per_collision": [-15.4, -13.3, -11.9, -10.9], "ωB97M-V_limited_at_300_°C_by": "a saddle", "ωB97M-V_tunnelling_factor_at_the_highest_saddle": [1.0, 1.0, 1.0, 1.0]}, "doubts": ["Some of these results are doubtful; see the notes after them."], "notes_on_the_results": {"doubts": ["RuCl4 is lower as a quintet in r²SCAN-D4 (12 kJ/mol), but every method's values are for the singlet.", "RuCl3I is lower as a quintet in r²SCAN-D4 (5 kJ/mol), but every method's values are for the singlet.", "On the potential the singlet saddle's descent towards the products stops in a strained form, about 104 kJ/mol over them. The way between the two wasn't sought, so the barrier may be higher."]}, "run_times": ["search over shapes, conformers and spins, with the learned potential OrbMol-v2, 4 runs (5 atoms): 13 to 47 s each on 4 vCPUs (AMD EPYC).", "ωB97X-D3(BJ) relaxations and vibrations, and single points in four functionals, in PySCF, 2 runs (5 atoms): 3,400 to 6,372 s each on 16 vCPUs (AMD EPYC).", "ωB97X-D3(BJ) relaxations and vibrations, and single points in four functionals, in PySCF, 2 runs (5 atoms): 95 to 118 s each on 4 vCPUs (AMD EPYC).", "search for a reaction's path, with the learned potential OrbMol-v2, 2 runs (10 atoms): 200 to 326 s each on 16 vCPUs (AMD EPYC).", "ωB97X-D3(BJ) saddle search and vibrations, and single points in four functionals, in PySCF (10 atoms): 4,848 s on 16 vCPUs (AMD EPYC).", "CCSD(T) in a triple-zeta basis, and MP2 in that and a quadruple-zeta one, in PySCF (10 atoms): 4,969 s on 32 vCPUs (AMD EPYC).", "CCSD(T) in a triple-zeta basis, and MP2 in that and a quadruple-zeta one, in PySCF, 3 runs (5 atoms): 122 to 687 s each on 8 vCPUs (AMD EPYC).", "CCSD(T) in a triple-zeta basis, and MP2 in that and a quadruple-zeta one, in PySCF (5 atoms): 82 s on 4 vCPUs (AMD EPYC)."]}